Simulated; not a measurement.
{"formula": "NbMn4Pt15", "space_group": "P4/mmm", "property": "Bader charges", "method": {"name": "r²SCAN, with Bader's analysis of the density", "program": "our DFT code", "known_error": "In our tests on over 100 crystals, our DFT code's and VASP's mean charges of an element differed by 0.01 e in the median, and by about 0.3 e at most, in perchlorates, where our DFT code's match a calculation with all the electrons."}, "notes": ["Sites are numbered by element in the order of the structure's list, and are given only where an element's atoms differ by 0.05 e or more.", "A Bader charge is not an oxidation state: in a salt it's usually smaller, and in an alloy it also counts how the atoms share the space.", "Our own script averages the atoms' charges, and gives any maximum of the density on a bond between two like atoms of a non-metal or metalloid to those atoms.", "Electrons between the atoms, as in an electride, count as an atom's unless the density has a maximum there.", "The values leave out spin–orbit coupling.", "The remaining notes are on the crystal's structure and ground state.", "r²SCAN can give a metal moments that are too large, or that the real one lacks, and can choose the wrong order."], "caution": "The crystal's structure or ground state is in some doubt; see the notes after the results.", "structure": {"cell": {"a": 3.927, "c": 19.59}, "sites": [["Nb", "1a", 0, 0, 0], ["Mn", "2g", 0, 0, 0.2042], ["Mn", "2g", 0, 0, 0.4009], ["Pt", "1c", 0.5, 0.5, 0], ["Pt", "2e", 0, 0.5, 0.5], ["Pt", "2h", 0.5, 0.5, 0.2009], ["Pt", "2h", 0.5, 0.5, 0.4007], ["Pt", "4i", 0, 0.5, 0.0998], ["Pt", "4i", 0, 0.5, 0.3014]], "relaxed_in": "r²SCAN", "starting_structure": "a guess, made by putting other elements into another crystal's structure, and relaxing or resizing it with learned potentials"}, "values": {"mean_charges_e": {"Nb": 1.75, "Mn": 1.12, "Pt": -0.41}, "charges_of_unlike_sites_e": {"Pt1": -0.53, "Pt2": -0.38, "Pt3": -0.4, "Pt4": -0.37, "Pt5": -0.46, "Pt6": -0.39}, "mean_basin_volumes_Å3": {"Nb": 11.3, "Mn": 9.7, "Pt": 16.8}}, "ground_state": {"method": "r²SCAN", "program": "our DFT code", "energy_above_hull_meV_per_atom": 3, "magnetic_order": "ferromagnetic", "kind_of_order_is_decided_in_this_method": false}, "notes_on_the_results": {"notes": ["The remaining notes are on the crystal's structure and ground state.", "The magnetic order is undecided, since the lowest states are too close to rank with confidence."]}, "run_times": {"this_property": ["Our DFT code, r²SCAN single point with Bader charges (20 atoms, 784 k-points, spin-polarised): 1.9 min on 16 vCPUs (AMD EPYC)."]}}